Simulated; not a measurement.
{"property": "wetting of a surface by a metal: the energies of its first pseudomorphic layers", "metal": "Nb", "substrate": "monolayer WS₂", "series": ["Whole layers on monolayer WS₂, by the metal", "Whole layers of Nb, by the substrate"], "slab": "It's one free-standing layer. Its cell has 3 atoms.", "method": "Plane-wave PAW DFT, with a dipole correction, a 15×15 k-mesh and 0.15 eV of Gaussian smearing, from which the energies are extrapolated to none. r²SCAN+rVV10 (cutoff 450 eV) chose the structures. PBEsol (420 eV) and rev-vdW-DF2 (420 eV) relaxed those again wherever they give a value, with no wider search. Each of these has its own lattice constant. In the DFT code each final energy had a search for lower electronic states with collinear spins, which doesn't try every magnetic order. There is no spin–orbit, zero-point or thermal term, and no vibrations were calculated. The free atom is in each method's lowest state, which needn't be the real atom's.", "search": "Each layer has one atom in the face's smallest cell. It was relaxed from several symmetric places on each of the lowest stacks so far. Each method then relaxed the best again from a shifted start with no symmetry, while the other places may be saddles. Structures in which the metal tears the sheet weren't searched for, and can lie lower. The face's smallest cell allows nothing with a longer period, such as a slightly denser or looser layer, a dislocation, a ripple, or an alloy or antiferromagnetic order within a layer, any of which could lie lower. The clean face is unreconstructed too, which favours wetting where the real one reconstructs.", "definitions": "A layer's energy is the best stack's with it less the best without it, for each atom, over the unstrained bulk metal. If the first is negative, a whole layer is lower than large islands on this bare surface, so the metal wets it in equilibrium. If it's positive, this pseudomorphic layer alone doesn't wet.", "known_errors": "This method missed our own mark against measurements. In r²SCAN+rVV10 the first layer's sign gave the observed growth in 29 of 35 pairs, and wrongly said 'wets' in 1 and 'does not wet' in 5, while guessing that metals alone are wetted gets 29. Most of the latter misses are cobalt's. Real growth needn't be in equilibrium, and no nitride or carbide was among those pairs. On twelve of their own faces, metals' layers, which should be zero, were within 0.04 eV of it (about 1% of their cohesive energies). The smallest cell can hold a layer that isn't stable. ", "doubts": ["Some of these results are doubtful; see the notes after them."], "layers'_energies_over_the_bulk_metal_eV": {"layer 1": {"r²SCAN+rVV10": 1.91, "PBEsol": 1.8, "rev-vdW-DF2": 1.9}, "layer 2": {"r²SCAN+rVV10": -0.06, "PBEsol": -0.02, "rev-vdW-DF2": -0.09}, "layer 3": {"r²SCAN+rVV10": 0.04, "PBEsol": 0.0, "rev-vdW-DF2": 0.03}}, "agreement_on_the_sign": {"layer 1": "all 3 methods agree", "layer 2": "too close to tell, as a value is within 0.04 eV of zero", "layer 3": "too close to tell, as a value is within 0.04 eV of zero"}, "first_layer's_change_of_the_surface_energy_J_per_m2": {"r²SCAN+rVV10": 3.52, "PBEsol": 3.36, "rev-vdW-DF2": 3.5}, "first_layer's_binding_against_free_atoms_eV": {"r²SCAN+rVV10": 4.85, "PBEsol": 5.9, "rev-vdW-DF2": 5.44}, "free_atom's_unpaired_electrons": {"r²SCAN+rVV10": 5.0, "PBEsol": 5.0, "rev-vdW-DF2": 5.0}, "bulk_metal_cohesive_energy_eV": {"r²SCAN+rVV10": 6.76, "PBEsol": 7.7, "rev-vdW-DF2": 7.34}, "in_r²SCAN+rVV10": {"surface_cell_ang": [[3.17, 0.0], [1.585, 2.745]], "bulk_metal": "bcc, with a = 3.294 Å", "principal_strains_of_the_layers_percent": {"against its own bcc (110)": [17.9, -3.8], "against fcc (111) at the same volume per atom": [8.0, 8.0]}, "clean_slab": {"highest_filled_and_lowest_empty_level_on_the_mesh_from_the_vacuum_eV": [-5.95, -3.98]}, "with 1 layer": {"neighbours_beneath_from_the_first_layer_up": ["3 S at 2.38 Å, and straight above W at a depth of 3.19 Å"], "top_layer's_other_places_over_this_one_eV": {"1 S at 2.45 Å, and straight above S at a depth of 2.45 Å": 0.49}, "bader_charges_from_the_first_layer_up_e": [0.68], "Hirshfeld_moments_from_the_first_layer_up_muB": [0.0], "top_layer's_d_band_centre_within_-10_to_8_eV_of_the_Fermi_level_eV": 0.39, "work_function_eV": 4.38, "atoms_ang": ["S 1.585 0.915 1.990", "W 0.000 0.000 3.536", "S 1.585 0.915 5.203", "Nb 4.755 2.745 6.723"]}, "with 2 layers": {"neighbours_beneath_from_the_first_layer_up": ["1 S at 2.51 Å and 2 S at 2.55 Å, and straight above W at a depth of 3.40 Å", "2 Nb at 2.65 Å"], "bader_charges_from_the_first_layer_up_e": [0.56, -0.02], "Hirshfeld_moments_from_the_first_layer_up_muB": [-0.01, 0.48], "top_layer's_d_band_centre_within_-10_to_8_eV_of_the_Fermi_level_eV": 0.85, "work_function_eV": 4.2, "atoms_ang": ["S 1.585 0.744 1.920", "W 0.000 -0.170 3.469", "S 1.585 0.737 5.112", "Nb 4.755 2.536 6.867", "Nb 7.925 5.304 8.987"]}, "with 3 layers": {"neighbours_beneath_from_the_first_layer_up": ["1 S at 2.47 Å and 2 S at 2.48 Å, and straight above W at a depth of 3.32 Å", "2 Nb at 2.76 Å", "2 Nb at 2.60 Å, and straight above Nb at a depth of 4.32 Å"], "bader_charges_from_the_first_layer_up_e": [0.57, 0.11, -0.08], "Hirshfeld_moments_from_the_first_layer_up_muB": [0.01, 0.02, -0.3], "top_layer's_d_band_centre_within_-10_to_8_eV_of_the_Fermi_level_eV": 0.95, "work_function_eV": 4.35, "atoms_ang": ["S 1.585 0.850 1.934", "W 0.000 -0.062 3.480", "S 1.585 0.859 5.132", "Nb 4.755 2.684 6.802", "Nb 7.925 5.498 9.056", "Nb 9.510 5.540 11.120"]}}, "notes_on_the_results": {"doubts": ["The program questioned the state or energy of the free atom in PBEsol (fractionally_occupied_shell) and the free atom in rev-vdW-DF2 (fractionally_occupied_shell)."]}, "run_times": ["r²SCAN+rVV10 scan of a sheet's lattice constant in the DFT code (3 atoms): 13 s on 8 vCPUs (AMD EPYC).", "r²SCAN+rVV10 relaxation of a clean slab (3 atoms): 20 s on 16 vCPUs (AMD EPYC).", "r²SCAN+rVV10 relaxation of whole layers, with the search for lower states, in the DFT code, 19 runs (4 to 6 atoms): 45 to 505 s each on 8 vCPUs (AMD EPYC, Intel Xeon).", "r²SCAN+rVV10 relaxation of whole layers from a shifted start, with no symmetry, in the DFT code, 3 runs (4 to 6 atoms): 23 to 114 s each on 8 vCPUs (AMD EPYC).", "PBEsol scan of a sheet's lattice constant in the DFT code (3 atoms): 12 s on 8 vCPUs (AMD EPYC).", "PBEsol relaxation of a clean slab (3 atoms): 4 s on 16 vCPUs (AMD EPYC).", "PBEsol relaxation of whole layers, with the search for lower states, in the DFT code, 3 runs (4 to 6 atoms): 43 to 70 s each on 8 vCPUs (AMD EPYC).", "PBEsol relaxation of whole layers from a shifted start, with no symmetry, in the DFT code, 3 runs (4 to 6 atoms): 18 to 25 s each on 8 vCPUs (AMD EPYC).", "rev-vdW-DF2 scan of a sheet's lattice constant in the DFT code (3 atoms): 23 s on 8 vCPUs (AMD EPYC).", "rev-vdW-DF2 relaxation of a clean slab (3 atoms): 4 s on 16 vCPUs (AMD EPYC).", "rev-vdW-DF2 relaxation of whole layers, with the search for lower states, in the DFT code, 3 runs (4 to 6 atoms): 34 to 75 s each on 8 vCPUs (AMD EPYC).", "rev-vdW-DF2 relaxation of whole layers from a shifted start, with no symmetry, in the DFT code, 3 runs (4 to 6 atoms): 13 to 33 s each on 8 vCPUs (AMD EPYC).", "r²SCAN+rVV10 single point of a clean slab, with the search for lower states, in the DFT code (3 atoms): 15 s on 16 vCPUs (AMD EPYC).", "r²SCAN+rVV10 states of a free atom in the DFT code (1 atoms): 89 s on 8 vCPUs (AMD EPYC).", "r²SCAN+rVV10 relaxation of a bulk metal in the DFT code (1 atoms): 10 s on 8 vCPUs (AMD EPYC).", "PBEsol single point of a clean slab, with the search for lower states, in the DFT code (3 atoms): 9 s on 16 vCPUs (AMD EPYC).", "PBEsol states of a free atom in the DFT code (1 atoms): 28 s on 8 vCPUs (AMD EPYC).", "PBEsol relaxation of a bulk metal in the DFT code (1 atoms): 8 s on 8 vCPUs (AMD EPYC).", "rev-vdW-DF2 single point of a clean slab, with the search for lower states, in the DFT code (3 atoms): 11 s on 16 vCPUs (AMD EPYC).", "rev-vdW-DF2 states of a free atom in the DFT code (1 atoms): 267 s on 8 vCPUs (AMD EPYC).", "rev-vdW-DF2 relaxation of a bulk metal in the DFT code (1 atoms): 9 s on 8 vCPUs (AMD EPYC)."]}